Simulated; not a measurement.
{"material": "P-3m1 CaMg₂As₂(10-11) on P-4m2 AlInP₂(100) [zincblende (110)]", "family": "junctions of semiconductors and insulators", "design": {"substrate": "AlInP2", "film": "CaMg2As2", "fit": 1}, "method": "One abrupt interface between two stoichiometric slabs in vacuum, at 0 K, with the film strained to the substrate. Indices are on the axes of each space group's standard setting. Each crystal was relaxed beforehand in r²SCAN+rVV10 in VASP. The learned potential PET-MAD ranked its faces and endings, and with D3 chose the arrangement, and but for magnetic metals and some other magnets set the film's thinning and inner displacements and each slab's far face, which DFT holds as they are. r²SCAN+rVV10 in our DFT code (PAW, 480 eV, dipole correction) relaxed up to 6 Å on each side of the interface, and the same atoms of each slab alone, for up to three pairs of endings. The values are those of the pair with the highest work of separation less the cost of its two cuts, which is the potential's less what the bare slabs gain in DFT. Band edges are those of the unstrained bulk crystals in HSE06, plus any spin–orbit shift from r²SCAN in VASP, lined up by the atoms' potentials in each slab's middle, and followed to the interface along any field there.", "check_against_measurements": {"summary": "The valence offsets were compared with published measurements on 103 pairs, whatever face was measured, and the conduction offsets on 40, many of them derived from measured gaps. They were 0.91 and 0.93 eV off (root mean square). Half of the valence offsets were within 0.38 eV, but 19 missed by over 1 eV, and the worst by 3.9 eV. Sorted afterwards, those with a face that is said to be made neutral by a partly filled plane, or with a warning of a field, did no better than predicting no change, and those with a gap of over 6 eV were about 1.2 eV off. The work and the dipole are unchecked. About a fifth of the library was added after this comparison: most of its magnets, ordered alloys and semimetals, every crystal of over 24 atoms, and those with Pr, Nd or a noble gas.", "properties": {"valence offset": {"bar": "missed, with a mean error in a change of 0.92 eV, against a bar of 0.35 and 1.76 for predicting no change", "least_change_taken_as_resolved": "0.95 eV"}, "conduction offset": {"bar": "missed, with a mean error in a change of 0.70 eV, against a bar of 0.35 and 1.42 for predicting no change", "least_change_taken_as_resolved": "0.95 eV"}}}, "warnings": ["Under this face, AlInP₂'s ordered cell has planes with unlike shares of In and Al, where a random alloy's are alike. So its bare levels and the values belong to this ordering and ending, and needn't be the alloy's.", "AlInP₂ is a small ordered cell, which stands for a crystal whose mixed atoms are usually disordered. Its gap and band edges may differ from a random one's by a few tenths of an eV.", "Nothing tests how far the two crystals would react in time, or whether this interface could be grown. Other faces, endings or oxygen contents can give very different values."], "substrate": {"formula": "AlInP2", "space_group": "P-4m2", "lattice_lengths_A": [4.0, 4.0, 5.688], "face": "(100)", "cells_in_the_ending": 1, "outer_planes_before_relaxing": "InP, AlP at 2.0 Å", "on_the_relaxed_bare_face": "each element's outermost atom lies at a depth of 0.0 Å for P, 0.6 Å for In and 2.1 Å for Al", "hse06_gap_eV": 2.19, "r2scan_rvv10_gap_without_spin_orbit_coupling_eV": 1.84, "spin_orbit_coupling_included": true, "bare_ionisation_energy_eV": 5.78, "bare_electron_affinity_eV": 3.59}, "film": {"formula": "CaMg2As2", "space_group": "P-3m1", "lattice_lengths_A": [4.335, 4.335, 7.099], "face": "(10-11)", "cells_in_the_ending": 1, "outer_planes_before_relaxing": "Mg, CaAs at 0.9 Å, As at 1.3 Å, Mg at 2.0 Å", "on_the_relaxed_bare_face": "each element's outermost atom lies at a depth of 0.0 Å for Mg, 0.4 Å for As and 0.8 Å for Ca", "note": "The lattice lengths are the unstrained crystal's, and the bare levels the strained film's.", "hse06_gap_eV": 1.84, "r2scan_rvv10_gap_without_spin_orbit_coupling_eV": 1.64, "spin_orbit_coupling_included": true, "bare_ionisation_energy_eV": 3.94, "bare_electron_affinity_eV": 2.1}, "fit": "4 cells of CaMg₂As₂(10-11) on 6 of AlInP₂(100), with [11-2-3] along [010], in 136.5 Å² and 240 atoms; the film is strained by +2.1% and −4.0% in the plane and +0.6% along its normal", "values": {"valence_offset_eV": 0.52, "conduction_offset_eV": 0.18, "work_of_separation_J_per_m2": 0.58, "shortest_distance_across_A": 2.5, "interface_dipole_eV": -1.32, "alignment": "staggered (type II), with the lower conduction edge in AlInP₂ and the higher valence edge in CaMg₂As₂"}, "standard_errors": {"work_of_separation_J_per_m2": 0.01, "valence_offset_eV": 0.1, "conduction_offset_eV": 0.1, "interface_dipole_eV": 0.01}, "definitions": {"valence_offset_eV": "The film's valence edge less the substrate's.", "conduction_offset_eV": "The film's conduction edge less the substrate's.", "work_of_separation_J_per_m2": "The energy to part the interface into two relaxed slabs, with the film still strained.", "shortest_distance_across_A": "The shortest distance between an atom of the substrate and one of the film.", "interface_dipole_eV": "How far joining raises the film's levels against the substrate's, from where a common vacuum level puts them.", "standard_errors": "Rough allowances for tied endings, a field in a slab, charge in r²SCAN's bands or a semimetal's gap on the k-mesh. They aren't statistical, and leave out the method's own error."}, "search": ["the learned potential PET-MAD, with D3's dispersion, relaxed 32 placings of 2 pairs of endings, and has a work of separation of 0.61 J/m² for this one", "AlInP₂ ends, before relaxing and in one cell of its face, in InP, AlP at 2.0 Å", "CaMg₂As₂ ends, before relaxing and in one cell of its face, in Mg, CaAs at 0.9 Å, As at 1.3 Å, Mg at 2.0 Å", "AlInP₂'s indices are on its ordered cell's axes, and its (100) is the (110) face of its parent zincblende"], "other_endings": ["in the same DFT with AlInP₂ ending in AlP, InP at 2.0 Å, which ranks 0.02 J/m² behind: valence offset +0.72 eV, conduction offset +0.38 eV, dipole −1.30 eV and work of separation 0.56 J/m², with a bare ionisation energy of 5.96 eV for AlInP₂ and Mg–P nearest across (its joined cell's furthest atom, of Al, moved 0.80 Å)", "another pair of endings ties with the first, in this ranking or in the potential's alone, so its values could have come first"], "bonding": "shortest distance across 2.50 Å (Mg–P, the film's atom first); contacts within 1.17 times their covalent radii and 0.7 Å of both atoms' shortest: Mg–P 2.2 per nm² at 2.50–2.67 Å, As–In 2.2 per nm² at 2.78–2.84 Å, Ca–P 2.2 per nm² at 2.86–3.27 Å, Mg–In 1.5 per nm² at 3.00–3.02 Å, Ca–In 0.7 per nm² at 3.67 Å", "structure": {"cell_A": [[-7.999, 0.0, 0.0], [-4.0, -17.064, 0.0], [0.0, 0.0, 51.84]], "symbols": "Al P In P Al P In P Al P In P Al P In P Al P In P Al P In P Al P In P Al P In P Al P In P Al P In P Al P In P Al P In P Al P In P Al P In P Al P In P Al P In P Al P In P Al P In P Al P In P Al P In P Al P In P Al P In P Al P In P Al P In P Al P In P Al P In P Al P In P Al P In P Al P In P Al P In P Mg As Ca As Mg Mg As Ca As Mg Mg As Ca As Mg Mg As Ca As Mg Mg As Ca As Mg Mg As Ca As Mg Mg As Ca As Mg Mg As Ca As Mg Mg As Ca As Mg Mg As Ca As Mg Mg As Ca As Mg Mg As Ca As Mg Mg As Ca As Mg Mg As Ca As Mg Mg As Ca As Mg Mg As Ca As Mg Mg As Ca As Mg Mg As Ca As Mg Mg As Ca As Mg Mg As Ca As Mg Mg As Ca As Mg Mg As Ca As Mg Mg As Ca As Mg Mg As Ca As Mg", "substrate_atoms": 120, "positions_from_the_learned_potential_A": [[-6.0, -8.9, 7.24], [-8.0, -9.93, 6.56], [-8.0, -11.36, 8.69], [-6.0, -7.21, 8.86], [-6.0, -8.55, 10.83], [-8.0, -9.85, 10.78], [-8.0, -11.38, 12.81], [-6.0, -7.24, 12.81], [-6.0, -8.53, 14.81], [-8.0, -9.83, 14.81], [-8.0, -11.38, 16.81], [-6.0, -7.24, 16.81], [-6.0, -8.53, 18.81], [-8.0, -9.83, 18.81], [-7.99, -11.32, 20.86], [-5.99, -7.29, 20.83], [-5.85, -8.53, 22.88], [-7.93, -9.83, 23.01], [-8.28, -11.84, 24.57], [-5.58, -7.08, 24.72], [-6.0, -3.21, 7.24], [-8.0, -4.24, 6.56], [-8.0, -5.67, 8.69], [-6.0, -1.52, 8.86], [-6.0, -2.86, 10.83], [-8.0, -4.16, 10.78], [-8.0, -5.69, 12.81], [-6.0, -1.55, 12.81], [-6.0, -2.84, 14.81], [-8.0, -4.14, 14.81], [-8.0, -5.69, 16.81], [-6.0, -1.55, 16.81], [-6.0, -2.84, 18.81], [-8.0, -4.14, 18.81], [-8.01, -5.74, 20.76], [-6.0, -1.49, 20.7], [-5.98, -2.74, 22.66], [-7.93, -4.05, 22.66], [-7.67, -5.85, 24.33], [-6.05, -1.56, 24.64], [-10.0, -8.9, 7.24], [-4.0, -9.93, 6.56], [-4.0, -11.36, 8.69], [-2.0, -7.21, 8.86], [-10.0, -8.55, 10.83], [-4.0, -9.85, 10.78], [-4.0, -11.38, 12.81], [-2.0, -7.24, 12.81], [-2.0, -8.53, 14.81], [-4.0, -9.83, 14.81], [-4.0, -11.38, 16.81], [-2.0, -7.24, 16.81], [-2.0, -8.53, 18.81], [-4.0, -9.83, 18.81], [-4.0, -11.33, 20.87], [-2.02, -7.31, 20.85], [-9.92, -8.5, 22.96], [-3.93, -9.91, 23.04], [-4.46, -11.72, 24.84], [-1.75, -7.06, 24.82], [-2.0, -3.21, 7.24], [-4.0, -4.24, 6.56], [-4.0, -5.67, 8.69], [-2.0, -1.52, 8.86], [-2.0, -2.86, 10.83], [-4.0, -4.16, 10.78], [-4.0, -5.69, 12.81], [-2.0, -1.55, 12.81], [-2.0, -2.84, 14.81], [-4.0, -4.14, 14.81], [-4.0, -5.69, 16.81], [-2.0, -1.55, 16.81], [-2.0, -2.84, 18.81], [-4.0, -4.14, 18.81], [-3.99, -5.7, 20.82], [-1.99, -1.5, 20.73], [-1.91, -2.72, 22.74], [-3.92, -3.95, 22.68], [-3.61, -5.38, 24.66], [-1.93, -1.65, 24.8], [-6.0, -14.59, 7.24], [-8.0, -15.62, 6.56], [-8.0, -17.04, 8.69], [-6.0, -12.9, 8.86], [-6.0, -14.24, 10.83], [-8.0, -15.54, 10.78], [-4.0, 0.0, 12.81], [-6.0, -12.93, 12.81], [-6.0, -14.22, 14.81], [-8.0, -15.51, 14.81], [-4.0, 0.0, 16.81], [-6.0, -12.93, 16.81], [-6.0, -14.22, 18.81], [-8.0, -15.51, 18.81], [-8.0, -17.04, 20.81], [-6.01, -12.9, 20.8], [-6.13, -14.29, 22.72], [-8.14, -15.54, 22.84], [-3.95, -0.21, 24.72], [-6.32, -13.32, 24.83], [-10.0, -14.59, 7.24], [-4.0, -15.62, 6.56], [-4.0, -17.04, 8.69], [-10.0, -12.9, 8.86], [-10.0, -14.24, 10.83], [-4.0, -15.54, 10.78], [0.0, 0.0, 12.81], [-10.0, -12.93, 12.81], [-10.0, -14.22, 14.81], [-4.0, -15.51, 14.81], [0.0, 0.0, 16.81], [-10.0, -12.93, 16.81], [-10.0, -14.22, 18.81], [-4.0, -15.51, 18.81], [-4.01, -17.04, 20.81], [-10.0, -12.89, 20.77], [-10.17, -14.26, 22.68], [-4.13, -15.57, 22.85], [-4.04, -17.06, 24.95], [-10.36, -13.17, 24.73], [-4.74, -4.77, 45.28], [-6.5, -2.96, 44.84], [-8.03, -5.71, 44.46], [-2.47, -4.14, 44.24], [-4.17, -2.33, 43.45], [-6.89, -3.13, 42.2], [-7.64, -5.59, 41.47], [-2.15, -4.06, 41.17], [-4.65, -2.5, 40.86], [-5.39, -4.95, 40.18], [-8.07, -5.76, 38.85], [-1.8, -3.95, 38.12], [-4.3, -2.39, 37.85], [-5.8, -5.09, 37.58], [-7.53, -3.28, 36.85], [-2.21, -4.09, 35.52], [-3.94, -2.28, 34.79], [-5.44, -4.99, 34.51], [-7.94, -3.43, 34.24], [-8.67, -5.88, 33.51], [-4.35, -2.43, 32.18], [-5.09, -4.86, 31.46], [-7.61, -3.32, 31.13], [-2.12, -1.77, 30.82], [-2.87, -4.26, 30.11], [-5.68, -5.1, 28.87], [-7.4, -3.3, 28.15], [-1.85, -1.82, 27.65], [-3.48, -4.53, 27.35], [-5.31, -2.71, 26.74], [-3.74, -9.03, 45.28], [-5.5, -7.23, 44.84], [-7.03, -9.98, 44.46], [-9.47, -8.41, 44.24], [-3.17, -6.59, 43.45], [-5.89, -7.4, 42.2], [-6.64, -9.86, 41.47], [-9.15, -8.32, 41.17], [-3.65, -6.76, 40.86], [-4.39, -9.21, 40.18], [-7.07, -10.03, 38.85], [-8.8, -8.22, 38.12], [-3.3, -6.66, 37.85], [-4.8, -9.36, 37.58], [-6.53, -7.55, 36.85], [-9.21, -8.36, 35.52], [-2.94, -6.55, 34.79], [-4.44, -9.26, 34.51], [-6.94, -7.69, 34.24], [-7.67, -10.15, 33.51], [-3.35, -6.69, 32.18], [-4.11, -9.17, 31.59], [-6.59, -7.57, 31.27], [-9.12, -6.04, 30.89], [-9.83, -8.52, 30.3], [-4.54, -9.33, 29.04], [-6.38, -7.57, 28.4], [-8.85, -6.11, 27.76], [-2.29, -8.68, 27.79], [-4.29, -7.21, 26.96], [-10.74, -13.3, 45.28], [-4.5, -11.49, 44.84], [-6.03, -14.25, 44.46], [-8.47, -12.68, 44.24], [-10.17, -10.86, 43.45], [-4.89, -11.66, 42.2], [-5.64, -14.12, 41.47], [-8.15, -12.59, 41.17], [-2.65, -11.03, 40.86], [-3.39, -13.48, 40.18], [-6.07, -14.29, 38.85], [-7.8, -12.48, 38.12], [-10.3, -10.92, 37.85], [-3.8, -13.63, 37.58], [-5.53, -11.81, 36.85], [-8.21, -12.62, 35.52], [-9.94, -10.81, 34.79], [-3.44, -13.52, 34.51], [-5.94, -11.96, 34.24], [-6.67, -14.41, 33.51], [-10.35, -10.96, 32.18], [-11.09, -13.44, 31.43], [-5.55, -11.87, 31.24], [-8.05, -10.32, 30.97], [-8.75, -12.76, 30.33], [-3.43, -13.55, 28.8], [-5.11, -11.69, 27.87], [-7.66, -10.1, 28.04], [-8.99, -12.8, 27.81], [-2.71, -11.07, 27.2], [-5.74, -0.5, 45.28], [-11.5, -15.76, 44.84], [-1.03, -1.45, 44.46], [-7.47, -16.94, 44.24], [-9.17, -15.12, 43.45], [-3.89, -15.93, 42.2], [-0.64, -1.33, 41.47], [-7.15, -16.85, 41.17], [-9.65, -15.29, 40.86], [-6.39, -0.68, 40.18], [-1.07, -1.49, 38.85], [-6.8, -16.75, 38.12], [-9.3, -15.19, 37.85], [-6.8, -0.83, 37.58], [-4.53, -16.08, 36.85], [-7.21, -16.89, 35.52], [-8.94, -15.08, 34.79], [-6.44, -0.72, 34.51], [-4.94, -16.23, 34.24], [-1.67, -1.62, 33.51], [-9.35, -15.22, 32.18], [-6.08, -0.59, 31.35], [-4.59, -16.17, 31.22], [-7.0, -14.58, 30.89], [-7.81, -16.98, 30.09], [-6.59, -0.76, 28.7], [-4.15, -16.0, 27.59], [-6.61, -14.39, 27.66], [-8.27, -17.04, 27.48], [-9.87, -15.0, 26.66]], "relaxed_positions_A": [[-6.0, -8.9, 7.24], [-8.0, -9.93, 6.56], [-8.0, -11.36, 8.69], [-6.0, -7.21, 8.86], [-6.0, -8.55, 10.83], [-8.0, -9.85, 10.78], [-8.0, -11.38, 12.81], [-6.0, -7.24, 12.81], [-6.0, -8.53, 14.81], [-8.0, -9.83, 14.81], [-8.0, -11.38, 16.81], [-6.0, -7.24, 16.81], [-6.0, -8.53, 18.81], [-8.0, -9.83, 18.81], [-7.99, -11.32, 20.87], [-5.99, -7.28, 20.83], [-5.85, -8.52, 22.89], [-7.94, -9.83, 23.02], [-8.26, -11.87, 24.55], [-5.58, -7.08, 24.72], [-6.0, -3.21, 7.24], [-8.0, -4.24, 6.56], [-8.0, -5.67, 8.69], [-6.0, -1.52, 8.86], [-6.0, -2.86, 10.83], [-8.0, -4.16, 10.78], [-8.0, -5.69, 12.81], [-6.0, -1.55, 12.81], [-6.0, -2.84, 14.81], [-8.0, -4.14, 14.81], [-8.0, -5.69, 16.81], [-6.0, -1.55, 16.81], [-6.0, -2.84, 18.81], [-8.0, -4.14, 18.81], [-8.01, -5.74, 20.77], [-6.0, -1.48, 20.7], [-5.97, -2.73, 22.67], [-7.93, -4.04, 22.67], [-7.67, -5.83, 24.35], [-6.05, -1.55, 24.65], [-10.0, -8.9, 7.24], [-4.0, -9.93, 6.56], [-4.0, -11.36, 8.69], [-2.0, -7.21, 8.86], [-10.0, -8.55, 10.83], [-4.0, -9.85, 10.78], [-4.0, -11.38, 12.81], [-2.0, -7.24, 12.81], [-2.0, -8.53, 14.81], [-4.0, -9.83, 14.81], [-4.0, -11.38, 16.81], [-2.0, -7.24, 16.81], [-2.0, -8.53, 18.81], [-4.0, -9.83, 18.81], [-4.0, -11.33, 20.88], [-2.01, -7.3, 20.85], [-9.93, -8.49, 22.97], [-3.94, -9.91, 23.04], [-4.45, -11.73, 24.85], [-1.75, -7.07, 24.84], [-2.0, -3.21, 7.24], [-4.0, -4.24, 6.56], [-4.0, -5.67, 8.69], [-2.0, -1.52, 8.86], [-2.0, -2.86, 10.83], [-4.0, -4.16, 10.78], [-4.0, -5.69, 12.81], [-2.0, -1.55, 12.81], [-2.0, -2.84, 14.81], [-4.0, -4.14, 14.81], [-4.0, -5.69, 16.81], [-2.0, -1.55, 16.81], [-2.0, -2.84, 18.81], [-4.0, -4.14, 18.81], [-3.99, -5.7, 20.83], [-2.0, -1.5, 20.73], [-1.91, -2.71, 22.74], [-3.93, -3.95, 22.68], [-3.61, -5.39, 24.67], [-1.93, -1.66, 24.81], [-6.0, -14.59, 7.24], [-8.0, -15.62, 6.56], [-8.0, -17.04, 8.69], [-6.0, -12.9, 8.86], [-6.0, -14.24, 10.83], [-8.0, -15.54, 10.78], [-4.0, 0.0, 12.81], [-6.0, -12.93, 12.81], [-6.0, -14.22, 14.81], [-8.0, -15.51, 14.81], [-4.0, 0.0, 16.81], [-6.0, -12.93, 16.81], [-6.0, -14.22, 18.81], [-8.0, -15.51, 18.81], [-8.01, -17.04, 20.81], [-6.01, -12.9, 20.8], [-6.12, -14.29, 22.73], [-8.14, -15.54, 22.83], [-3.95, -0.2, 24.73], [-6.3, -13.34, 24.85], [-10.0, -14.59, 7.24], [-4.0, -15.62, 6.56], [-4.0, -17.04, 8.69], [-10.0, -12.9, 8.86], [-10.0, -14.24, 10.83], [-4.0, -15.54, 10.78], [0.0, 0.0, 12.81], [-10.0, -12.93, 12.81], [-10.0, -14.22, 14.81], [-4.0, -15.51, 14.81], [0.0, 0.0, 16.81], [-10.0, -12.93, 16.81], [-10.0, -14.22, 18.81], [-4.0, -15.51, 18.81], [-4.01, -17.05, 20.81], [-10.0, -12.89, 20.77], [-10.18, -14.27, 22.67], [-4.13, -15.58, 22.85], [-4.05, -17.06, 24.97], [-10.35, -13.19, 24.73], [-4.74, -4.77, 45.31], [-6.5, -2.96, 44.87], [-8.03, -5.71, 44.49], [-2.47, -4.15, 44.27], [-4.17, -2.33, 43.48], [-6.89, -3.13, 42.23], [-7.64, -5.59, 41.5], [-2.16, -4.06, 41.2], [-4.65, -2.5, 40.89], [-5.39, -4.95, 40.21], [-8.07, -5.76, 38.88], [-1.8, -3.95, 38.15], [-4.3, -2.39, 37.88], [-5.8, -5.09, 37.61], [-7.53, -3.28, 36.88], [-2.21, -4.09, 35.55], [-3.94, -2.28, 34.82], [-5.44, -4.99, 34.54], [-7.94, -3.43, 34.27], [-8.67, -5.88, 33.54], [-4.35, -2.43, 32.21], [-5.09, -4.86, 31.48], [-7.61, -3.32, 31.14], [-2.12, -1.77, 30.85], [-2.87, -4.25, 30.12], [-5.66, -5.1, 28.88], [-7.39, -3.3, 28.15], [-1.84, -1.8, 27.66], [-3.47, -4.52, 27.36], [-5.3, -2.71, 26.73], [-3.74, -9.03, 45.31], [-5.5, -7.23, 44.87], [-7.03, -9.98, 44.49], [-9.47, -8.41, 44.27], [-3.17, -6.59, 43.48], [-5.89, -7.4, 42.23], [-6.64, -9.86, 41.5], [-9.15, -8.32, 41.2], [-3.65, -6.76, 40.89], [-4.39, -9.22, 40.21], [-7.07, -10.03, 38.88], [-8.8, -8.22, 38.15], [-3.3, -6.66, 37.88], [-4.8, -9.36, 37.61], [-6.53, -7.55, 36.88], [-9.21, -8.36, 35.55], [-2.94, -6.55, 34.82], [-4.44, -9.26, 34.54], [-6.94, -7.69, 34.27], [-7.67, -10.15, 33.54], [-3.35, -6.69, 32.21], [-4.1, -9.17, 31.61], [-6.59, -7.57, 31.29], [-9.13, -6.02, 30.93], [-9.82, -8.51, 30.32], [-4.53, -9.31, 29.05], [-6.37, -7.56, 28.41], [-8.84, -6.08, 27.82], [-2.28, -8.65, 27.79], [-4.29, -7.2, 26.95], [-10.74, -13.3, 45.31], [-4.5, -11.49, 44.87], [-6.03, -14.25, 44.49], [-8.47, -12.68, 44.27], [-10.17, -10.86, 43.48], [-4.89, -11.66, 42.23], [-5.64, -14.13, 41.5], [-8.15, -12.59, 41.2], [-2.65, -11.03, 40.89], [-3.39, -13.48, 40.21], [-6.07, -14.29, 38.88], [-7.8, -12.48, 38.15], [-10.3, -10.92, 37.88], [-3.8, -13.63, 37.61], [-5.53, -11.81, 36.88], [-8.21, -12.63, 35.55], [-9.94, -10.81, 34.82], [-3.44, -13.52, 34.54], [-5.94, -11.96, 34.27], [-6.67, -14.41, 33.54], [-10.35, -10.96, 32.21], [-11.09, -13.45, 31.44], [-5.55, -11.87, 31.26], [-8.05, -10.31, 31.0], [-8.74, -12.75, 30.33], [-3.43, -13.54, 28.8], [-5.12, -11.67, 27.89], [-7.67, -10.09, 28.08], [-9.0, -12.78, 27.8], [-2.72, -11.04, 27.22], [-5.74, -0.5, 45.31], [-11.5, -15.76, 44.87], [-1.03, -1.45, 44.49], [-7.47, -16.94, 44.27], [-9.17, -15.12, 43.48], [-3.89, -15.93, 42.23], [-0.64, -1.33, 41.5], [-7.15, -16.85, 41.2], [-9.65, -15.3, 40.89], [-6.39, -0.68, 40.21], [-1.07, -1.49, 38.88], [-6.8, -16.75, 38.15], [-9.3, -15.19, 37.88], [-6.8, -0.83, 37.61], [-4.53, -16.08, 36.88], [-7.21, -16.89, 35.55], [-8.94, -15.08, 34.82], [-6.44, -0.72, 34.54], [-4.94, -16.23, 34.27], [-1.67, -1.62, 33.54], [-9.35, -15.22, 32.21], [-6.08, -0.59, 31.37], [-4.59, -16.16, 31.24], [-7.01, -14.57, 30.92], [-7.81, -16.97, 30.11], [-6.58, -0.76, 28.7], [-4.16, -16.0, 27.6], [-6.61, -14.38, 27.68], [-8.26, -17.01, 27.49], [-9.87, -14.99, 26.64]], "largest_force_eV_per_A": 0.027}, "run_times": ["structure search with the learned potential PET-MAD and D3 (240 atoms): 474 s on 16 vCPUs (AMD EPYC).", "r²SCAN+rVV10 potentials and edges of a bulk crystal in our DFT code, 2 runs (4 to 5 atoms): 5 to 8 s each on 16 vCPUs (AMD EPYC).", "HSE06 band edges of a bulk crystal in our DFT code, 2 runs (4 to 5 atoms): 7 to 8 s each on 16 vCPUs (AMD EPYC).", "r²SCAN+rVV10 relaxation of a slab in our DFT code, 5 runs (120 to 240 atoms): 91 to 555 s each on 16 vCPUs (Intel Xeon).", "r²SCAN+rVV10 single point of a slab in our DFT code, 5 runs (120 to 240 atoms): 232 to 701 s each on 16 vCPUs (Intel Xeon)."]}